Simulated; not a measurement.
{"property": "ideal tensile strength", "host": "PtAl2", "host_structure": "fluorite-type", "load": "tension along [1 1 1]", "hydrostatic_pressure_GPa": 8, "series": ["The ideal strength of fluorite-type PtAl2 in tension along [1 1 1], by pressure"], "definition": "The crystal is stretched along [1 1 1], which is z, with its atoms and the other five stresses relaxed. The x axis is along [1 -1 0]. The pressure, which is negative in tension, is applied first and kept. Strains are from that state, and stresses are beyond it. The ideal strength is the first peak of the true stress against the engineering strain, along a path that keeps the cell's periodicity and the symmetry that the load leaves. It is an upper bound for a crystal with no defects, and real ones usually fail far below it.", "method": "r²SCAN, PBEsol and RPBE each relaxed the crystal and followed its own path, in VASP 6.6.1 (a patched build), in a cell of 3 atoms with 2,744 k-points and Methfessel–Paxton smearing of 0.2 eV. All values are from plane waves to 600 eV and the PAW datasets Pt_sv_GW and Al. Stresses were corrected for the basis's Pulay stress. An optimiser of ours relaxed whatever the load's symmetry leaves free, until what was left should change the stress by about 1% or 0.02 GPa, though a point, even the peak, can be some 6% high where the crystal is about to give way. The highest point was then nudged, within that symmetry, and relaxed again more tightly. A fall of under 2% or 0.12 GPa isn't counted as a peak. The peak is the highest calculated point, so its strain can be off by half a step, and its stress can be about 2% low. The runs had no spin, and at the highest stress a start from parallel moments found no lower state. r²SCAN's path was tested near its highest stress, and further back if it was unstable there. The test took the phonons by finite displacements (Phonopy), at the 8 wavevectors of a supercell of 24 atoms with 200 k-points, and long waves in every direction from the elastic constants under that stress. It misses instabilities at other wavevectors, and any that has healed by that strain. Wavevectors are in the conventional cell's reciprocal vectors. There is no spin–orbit coupling, zero-point motion or temperature.", "known_errors": "Values of this sort haven't been checked against measurements. In a sample of cases, a finer k-mesh with less smearing moved most peaks by under 1%, but several metals' by up to 7%. Where a curve pauses, the mesh can also decide whether that pause counts as the first peak, and so change the value severalfold. Single points in a second code, our DFT code, on the same structures gave most peak stresses within 2%, and all over 1 GPa within 6%. A metal's first slope is less certain than its peak. ", "peak_stress_GPa": {"r2SCAN": 24.7, "PBEsol": 22.9, "RPBE": 21.1}, "agreement": "The methods span 3.6 GPa, or 16% of their mean size.", "strain_at_the_peak_percent": {"r2SCAN": 32.5, "PBEsol": 32.5, "RPBE": 32.5}, "how_the_path_ends": {"r2SCAN, PBEsol and RPBE": "The stress passes through a smooth peak."}, "earlier_instability": "In r²SCAN the path becomes unstable at about 9.5% strain and 11.0 GPa, which is 45% of its highest stress, by a long elastic wave that runs along about (0.5, 0.9, 0) in x, y and z and moves the atoms along (0.8, -0.5, 0.3). Beyond that the crystal would leave this path. It may fail there, or turn into a less symmetric form that carries more, which wasn't followed.", "unstrained_crystal": {"space_group": "Fm-3m (225)", "conventional_cell_to_which_the_indices_refer": {"r2SCAN": {"a_ang": 5.801}, "PBEsol": {"a_ang": 5.796}, "RPBE": {"a_ang": 5.865}}, "structure_r2SCAN": {"cell_ang": [[-2.051, -1.184, 3.349], [2.051, -1.184, 3.349], [0.0, 2.368, 3.349]], "atoms_ang": ["Pt 0.000 0.000 0.000", "Al 0.000 0.000 2.512", "Al 0.000 0.000 7.535"]}}, "path_r2SCAN": {"columns": ["strain_percent", "stress_GPa", "enthalpy_meV_per_atom", "volume_change_percent", "strain_along_x_percent", "strain_along_y_percent", "the_Pt–Al_bond_that_stretches_most_ang"], "rows": ["0.0 | 0.0 | 0.0 | 0.0 | 0.0 | 0.0 | 2.512", "1.0 | 1.39 | 0.7 | 0.3 | -0.4 | -0.4 | 2.523", "2.5 | 3.22 | 4.2 | 0.6 | -0.9 | -0.9 | 2.54", "5.0 | 6.44 | 16.1 | 1.2 | -1.8 | -1.8 | 2.571", "7.5 | 9.31 | 35.2 | 1.7 | -2.7 | -2.7 | 2.604", "10.0 | 11.4 | 59.8 | 2.0 | -3.7 | -3.7 | 2.639", "12.5 | 13.1 | 88.4 | 2.3 | -4.6 | -4.6 | 2.676", "15.0 | 15.1 | 120.4 | 2.7 | -5.5 | -5.5 | 2.721", "17.5 | 16.9 | 156.4 | 3.1 | -6.3 | -6.3 | 2.771", "18.8 | 17.4 | 175.4 | 3.3 | -6.7 | -6.7 | 2.795", "20.0 | 17.8 | 194.6 | 3.4 | -7.2 | -7.2 | 2.82", "22.5 | 19.8 | 235.4 | 4.1 | -7.8 | -7.8 | 2.88", "25.0 | 21.6 | 279.8 | 5.0 | -8.3 | -8.3 | 2.944", "27.5 | 23.0 | 327.1 | 6.1 | -8.8 | -8.8 | 3.012", "30.0 | 24.0 | 376.5 | 7.0 | -9.3 | -9.3 | 3.08", "32.5 | 24.7 | 427.1 | 8.0 | -9.7 | -9.7 | 3.148", "35.0 | 24.6 | 478.3 | 8.9 | -10.2 | -10.2 | 3.219", "37.5 | 21.5 | 525.2 | 8.5 | -11.2 | -11.2 | 3.271"]}, "tests_of_stability_r2SCAN": {"columns": ["strain_percent", "lowest_phonon", "stiffness_of_the_softest_long_wave_GPa"], "rows": ["7.5 | 1.33 THz at q = (0.5, 0.5, -0.5) | 9.0", "10.0 | 0.74 THz at q = (0.5, 0.5, -0.5) | -2.2", "12.5 | 0.73i THz at q = (0.5, 0.5, -0.5) | -4.8", "18.8 | 1.85i THz at q = (0.5, 0.5, -0.5) | -3.4", "30.0 | 3.84i THz at q = (0.5, 0.5, -0.5) | -20.1"]}, "path_PBEsol_strain_percent_and_stress_GPa": "0.0 -0.01; 1.0 1.32; 2.5 3.06; 5.0 6.02; 7.5 8.68; 10.0 10.7; 12.5 12.2; 15.0 14.0; 17.5 15.4; 20.0 16.5; 22.5 18.3; 25.0 20.0; 27.5 21.2; 30.0 22.1; 32.5 22.9; 33.8 22.7; 35.0 21.6", "path_RPBE_strain_percent_and_stress_GPa": "0.0 0.01; 1.0 1.22; 2.5 2.84; 5.0 5.61; 7.5 8.05; 10.0 10.1; 12.5 11.4; 15.0 13.1; 17.5 14.4; 20.0 15.3; 22.5 16.9; 25.0 18.4; 27.5 19.6; 30.0 20.4; 32.5 21.1; 33.8 21.0; 35.0 19.9", "at_the_highest_stress_r2SCAN": {"space_group": "R-3m (166)", "stresses_xx_yy_zz_yz_xz_xy_GPa_tension_positive": [0.01, 0.01, 24.7, 0.0, 0.0, 0.0], "bonds_in_the_cell_with_their_lengths_unstrained_and_here_ang": ["2 Pt–Al: 2.51 to 3.15", "3 Al–Al: 2.90 to 3.35", "6 Pt–Al: 2.51 to 2.50", "3 Al–Al: 2.90 to 2.83"], "structure": {"cell_ang": [[-1.851, -1.069, 4.438], [1.851, -1.069, 4.438], [0.0, 2.138, 4.438]], "atoms_ang": ["Pt 0.000 0.000 0.000", "Al 0.000 0.000 3.148", "Al 0.000 0.000 10.164"]}}, "run_times": ["r²SCAN relaxation of the crystal, in VASP, 2 runs (3 atoms): 144 to 270 s each on 16 vCPUs (AMD EPYC).", "r²SCAN relaxations along the path, in VASP, 2 runs (3 atoms): 1,283 to 1,306 s each on 16 vCPUs (AMD EPYC, Intel Xeon).", "r²SCAN single point at the peak, and a trial of moments, in VASP (3 atoms): 241 s on 16 vCPUs (AMD EPYC).", "r²SCAN phonons and stiffness of the unstrained crystal, in VASP (24 atoms): 1,418 s on 32 vCPUs (AMD EPYC).", "r²SCAN phonons and stiffness of the strained crystal, in VASP, 5 runs (24 atoms): 1,688 to 3,478 s each on 32 vCPUs (AMD EPYC, Intel Xeon).", "PBEsol relaxation of the crystal, in VASP (3 atoms): 47 s on 16 vCPUs (AMD EPYC).", "PBEsol relaxations along the path, in VASP (3 atoms): 494 s on 16 vCPUs (AMD EPYC).", "RPBE relaxation of the crystal, in VASP (3 atoms): 50 s on 16 vCPUs (AMD EPYC).", "RPBE relaxations along the path, in VASP (3 atoms): 623 s on 16 vCPUs (AMD EPYC)."]}